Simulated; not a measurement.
{"formula": "Sc10Ge6C", "space_group": "P-31m", "property": "Bader charges", "method": {"name": "r²SCAN, with Bader's analysis of the density", "program": "our DFT code", "known_error": "In our tests on over 100 crystals, our DFT code's and VASP's mean charges of an element differed by 0.01 e in the median, and by about 0.3 e at most, in perchlorates, where our DFT code's match a calculation with all the electrons."}, "notes": ["Sites are numbered by element in the order of the structure's list, and are given only where an element's atoms differ by 0.05 e or more.", "A Bader charge is not an oxidation state: in a salt it's usually smaller, and in an alloy it also counts how the atoms share the space.", "Our own script averages the atoms' charges, and gives any maximum of the density on a bond between two like atoms of a non-metal or metalloid to those atoms.", "Electrons between the atoms, as in an electride, count as an atom's unless the density has a maximum there."], "structure": {"cell": {"a": 7.945, "c": 5.927}, "sites": [["Sc", "2c", "1/3", "2/3", 0], ["Sc", "2d", "1/3", "2/3", 0.5], ["Sc", "6k", 0.232, 0, 0.2276], ["Ge", "6k", 0.3988, 0, 0.7515], ["C", "1a", 0, 0, 0]], "relaxed_in": "r²SCAN", "starting_structure": "a guess, made by putting other elements into another crystal's structure, and relaxing or resizing it with learned potentials"}, "values": {"mean_charges_e": {"Sc": 1.49, "Ge": -2.08, "C": -2.42}, "charges_of_unlike_sites_e": {"Sc1": 1.44, "Sc2": 1.47, "Sc3": 1.52}, "mean_basin_volumes_Å3": {"Sc": 12.1, "Ge": 30.7, "C": 19.2}}, "ground_state": {"method": "r²SCAN", "program": "our DFT code", "energy_above_hull_meV_per_atom": 0, "magnetic_order": "none"}, "run_times": {"this_property": ["Our DFT code, r²SCAN single point with Bader charges (17 atoms, 324 k-points): 17 s on 16 vCPUs (AMD EPYC)."]}}